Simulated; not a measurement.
{"title": "Diffusion of Au through Ti₃SiC₂, as an interstitial", "series": ["Au in conducting carbides, between the sites", "Guests in Ti₃SiC₂, between the sites"], "method": "Plane-wave PAW DFT in our DFT code, in a neutral periodic cell of the ideal crystal, of fixed size, at 0 K, with no zero-point energy or spin–orbit coupling. The learned potential PET-OMat-S 1.0 proposed starting structures, and gives none of the values. r²SCAN relaxed them with quicker settings: a 2×2×2 k-mesh, a smearing of 0.2 eV, coarser grids, larger cores for a host's late metals, and plane waves that fade out around 390 eV. r²SCAN's energies are single points at those structures, on a 6×6×4 mesh (interpolated from a coarser one) with that cutoff at 450 eV and a search for lower electronic and magnetic states, and are extrapolated from a smearing of 0.1 eV to none. PBEsol, RPBE and optB86b-vdW gave single points on the coarse mesh, with spin only where r²SCAN has moments and with those structures stretched to each one's own lattice, and take r²SCAN's correction for the mesh.", "search": "The potential found 25 forms and tried 88 paths between them. r²SCAN then made 26 relaxations, screened the saddles that could matter by single points, and made 37 climbing-image elastic bands, from bent starts. No saddle's vibrations were calculated. The search lets the guest push out a host atom that stays near, but adds no other defect to the ideal crystal. This is diffusion through the perfect lattice, while in a real film grain boundaries are often much faster.", "definitions": "The migration barrier is the highest saddle of the lowest path found on which the guest can travel without end, over the defect's lowest form. The highest saddle over the guest's own element is the solution energy plus the barrier. The guest comes from face-centred cubic Au. The host's formation energy takes its carbon from diamond. A relaxation volume is by how much the defect would swell the crystal at a fixed shape (which the bulk modulus also assumes), and directions are on the conventional cell's three axes.", "known_errors": "Interstitials' barriers in compounds haven't been checked against measurements. In tests, a final mesh 1.6 times as dense moved 9 barriers by 0.01 eV on average (0.4% of their size, and 0.03 eV at most), and 21 vacancies' formation energies by 0.03 eV on average (1.4% of their size, and 0.13 eV at most). Cells of twice the size moved 14 barriers by 0.09 eV on average (3.0% of their size, and 0.39 eV at most), and 12 vacancies' formation energies by 0.07 eV on average (2.3% of their size, and 0.29 eV at most). VASP in our DFT code's place moved 7 barriers by 0.01 eV on average (0.3% of their size, and 0.02 eV at most), and 4 vacancies' formation energies by 0.01 eV on average (0.3% of their size, and 0.02 eV at most). The search can miss a lower path or form. Of 53 routes that a test searched again, twice as hard and with other potentials, 4 ended with a saddle or a resting form over 0.1 eV lower, and 2 with one that much higher, by up to 23% of the barrier. ", "host": {"name": "Ti₃SiC₂", "structure": "layered MAX phase", "space_group": "P6_3/mmc (194)", "r²SCAN lattice constants, Å": [3.067, 3.067, 17.681], "r²SCAN bulk modulus, GPa": 193, "supercell": "192 sites, at least 12.27 Å from their images", "formation energy, eV per atom": {"r²SCAN": -0.97, "PBEsol": -0.93, "RPBE": -0.86, "optB86b-vdW": -0.93}, "r²SCAN mean Bader charges, e": {"Ti": 1.63, "Si": -1.05, "C": -1.92}}, "values": {"migration barrier, eV": {"r²SCAN": 0.09, "PBEsol": 0.1, "RPBE": 0.09, "optB86b-vdW": 0.11}, "solution energy, eV": {"r²SCAN": 1.33, "PBEsol": 1.4, "RPBE": 1.4, "optB86b-vdW": 1.54}, "highest saddle over the guest's own element, eV": {"r²SCAN": 1.42, "PBEsol": 1.5, "RPBE": 1.5, "optB86b-vdW": 1.65}, "directions": "That barrier is for travel within the (0 0 1) plane or any equivalent.", "migration barrier in all three dimensions (an upper bound), eV": {"r²SCAN": 10.15, "PBEsol": 10.17, "RPBE": 9.6, "optB86b-vdW": 9.83}, "agreement": "r²SCAN, PBEsol, RPBE and optB86b-vdW put the migration barrier from 0.09 to 0.11 eV, a spread of 22% of r²SCAN's value."}, "rates": {"about": "Each is log₁₀ of a rate in s⁻¹, as ν exp(−E/kT) with that functional's energy. ν is 1.1 THz, the frequency in a sine-shaped well of the limiting hop's r²SCAN height, length and mass. That leaves out the entropy and the number of equivalent hops, which can add two or more decades, and an error of 0.1 eV is 0.75 decades at 400 °C. Where the barrier is under a few kT, this law doesn't hold.", "one interstitial's passages over the highest saddle": {"100 °C": {"r²SCAN": 10.8, "PBEsol": 10.7, "RPBE": 10.8, "optB86b-vdW": 10.6}, "400 °C": {"r²SCAN": 11.4, "PBEsol": 11.3, "RPBE": 11.3, "optB86b-vdW": 11.2}, "800 °C": {"r²SCAN": 11.6, "PBEsol": 11.6, "RPBE": 11.6, "optB86b-vdW": 11.5}}}, "the lowest form, in r²SCAN": {"form": "The guest lies off the sites, 0.7 Å from the nearest. Empty or shared site: Si (3.8 Å from the guest). An atom of Si (2.3 Å from the guest) lies off the sites, 2.29 Å from an atom of Si. An atom of Si (4.0 Å from the guest) lies off the sites, 2.31 Å from an atom of Si.", "guest's nearest atoms' distances, Å": {"Si": [2.32, 2.54, 2.75, 2.83], "Ti": [2.55, 2.55, 2.8, 2.8]}, "guest's Bader charge, e": -1.7, "guest's Bader volume, Å³": 22.9, "guest's moment, μB": 0.0, "relaxation volume, Å³": 16.2, "atoms around the guest (x y z from it, Å)": "Si -0.46 2.27 0.00; Si 1.17 -2.26 0.00; Ti -0.40 -1.27 -2.17; Ti -0.40 -1.27 2.17; Si -1.88 -2.00 0.00; Ti 1.15 1.50 2.07; Ti 1.15 1.50 -2.07; Si 2.78 0.55 0.00; Ti -1.94 1.46 2.04; Ti -1.94 1.46 -2.04; C 1.14 -0.31 3.17; C 1.14 -0.31 -3.17"}, "the highest saddle, in r²SCAN": {"on a hop in which": "the guest moves 1.48 Å", "guest's nearest atoms' distances, Å": {"Si": [2.36, 2.38, 2.45], "Ti": [2.66, 2.66, 2.71, 2.71, 3.0, 3.0]}, "guest's Bader charge, e": -1.77, "guest's Bader volume, Å³": 22.7, "guest's moment, μB": 0.0, "relaxation volume, Å³": 17.0, "atoms around the guest (x y z from it, Å)": "Si -1.23 2.01 0.00; Si 2.00 -1.28 0.00; Si -1.69 -1.78 0.00; Ti 1.54 0.42 2.13; Ti 1.54 0.42 -2.13; Ti -1.65 0.44 -2.11; Ti -1.65 0.44 2.11; Ti -0.05 -2.20 2.04; Ti -0.05 -2.20 -2.04; C -0.06 -0.44 -3.18; C -0.06 -0.44 3.18; Si 3.01 1.34 0.00"}, "path": {"about": "Energies here are r²SCAN's with the quicker settings, over form A, which is the lowest with the final ones. These hops can be repeated without end, and each round advances the guest by 2.66 Å along [1 2 0] on average.", "forms": {"A": {"energy, eV": 0.0, "form": "The guest lies off the sites, 0.7 Å from the nearest. Empty or shared site: Si (3.8 Å from the guest). An atom of Si (2.3 Å from the guest) lies off the sites, 2.29 Å from an atom of Si. An atom of Si (4.0 Å from the guest) lies off the sites, 2.31 Å from an atom of Si."}, "B": {"energy, eV": -0.04, "form": "The guest is on a site of Si, 0.52 Å from its centre. Empty or shared site: Si (3.6 Å from the guest). An atom of Si (2.3 Å from the guest) lies off the sites, 2.29 Å from an atom of Si. An atom of Si (3.7 Å from the guest) lies off the sites, 2.31 Å from an atom of Si."}, "C": {"energy, eV": 0.01, "form": "The guest lies off the sites, 1.76 Å from the nearest. Empty or shared sites: Si (1.8 Å from the guest), Si (1.8 Å from the guest), Si (1.8 Å from the guest). An atom of Si lies off the sites, 2.38 Å from the guest. An atom of Si lies off the sites, 2.38 Å from the guest. An atom of Si lies off the sites, 2.38 Å from the guest."}}, "hops": [{"from": "B", "to": "C", "in which": "the guest moves 1.48 Å", "top, eV": 0.06}, {"from": "C", "to": "B", "in which": "the guest moves 1.48 Å", "top, eV": 0.06}, {"from": "B", "to": "A", "in which": "an atom of Si moves 0.53 Å", "top, eV": 0.04}, {"from": "A", "to": "A", "in which": "an atom of Si moves 0.93 Å, an atom of Si moves 0.93 Å and the guest moves 0.81 Å", "top, eV": 0.03}, {"from": "A", "to": "B", "in which": "an atom of Si moves 0.53 Å", "top, eV": 0.04}]}, "run_times": ["r²SCAN relaxation of the perfect supercell, in our DFT code (192 atoms): 189 s on 16 vCPUs (AMD EPYC).", "r²SCAN single points at the full cutoff, on the fine mesh with a search for lower electronic states, and on the coarse mesh, in our DFT code (192 atoms): 899 s on 32 vCPUs (AMD EPYC).", "single points in PBEsol, RPBE, optB86b-vdW, in our DFT code (192 atoms): 313 s on 8 vCPUs (AMD EPYC).", "relaxations of a reference crystal or molecule in each functional, in our DFT code, 10 runs (1 to 12 atoms): 5 to 29 s each on 8 vCPUs (AMD EPYC, Intel Xeon).", "a search for forms and paths with the learned potential PET-OMat-S 1.0, which only proposes structures (193 atoms): 1,773 s on 8 vCPUs (Intel Xeon).", "a stretch of the search for the lowest path, which is many r²SCAN relaxations and elastic bands, in our DFT code (193 atoms): 1,604 s on one H100.", "r²SCAN single points at the full cutoff, on the fine mesh with a search for lower electronic states, and on the coarse mesh, in our DFT code, 7 runs (193 atoms): 55 to 63 s each on one H100.", "single points in PBEsol, RPBE, optB86b-vdW, in our DFT code (193 atoms): 64 s on one H100."]}